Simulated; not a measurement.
{"formula": "SrRh6Sn3Si", "space_group": "P-6m2", "property": "orbital make-up of the electronic states", "method": {"name": "r²SCAN, with Löwdin's projections of the states", "program": "our DFT code", "known_error": "In our tests on 61 crystals, our DFT code and VASP agreed within 0.05 eV on a centre and 1 point on a share nine times in ten, but another choice of orbitals often changes a share by 10 to 60% of itself, and typically moves a centre by 0.1 eV, or by 0.3 for an early metal's d and 0.7 for a metal's p."}, "notes": ["Our DFT code projects the states on free atoms' orbitals, made orthogonal by Löwdin's method, and our own script averages over energy, so counts and shares are approximate.", "A shell's centre is the mean energy of the middle 80% of its filled states, over all its element's atoms, and its marks are the means around their 10% and 90% points. Its count includes its share of the bonds, so a formally empty shell has one too.", "Energies are from the Fermi level, and states are counted down to −12 eV, or −17 for Sn 5s, Sn 5p and Si 3p. A shell may have gaps between its marks, so its centre is a mean and needn't be a level. Weight in a distant band can pull a mark far out, and the centre too.", "Densities of states are of both spins, and are converged to about 5%, except beside narrow peaks and in dips. Those at the Fermi level are averaged over about 0.1 eV, so beside a steep edge they take in its tail.", "The rest of the states lies in shells that aren't named, such as most elements' outer s, or in no orbital, as between the atoms. Most metals' empty p shells aren't projected on, so their neighbours' counts and shares take in part of that weight.", "The empty d shell of Sr is projected on for the shares, and not for the counts.", "The d shell of Sr is wide enough to take in part of the neighbours' states, so its weight at the Fermi level can be too high.", "These states are calculated without spin–orbit coupling, which would split Sn 5p."], "values": {"filled_shells": {"Rh 4d": {"electrons_per_atom": 8.5, "centre_eV": -2.33, "lower_mark_eV": -4.5, "upper_mark_eV": -0.8}, "Sn 5s": {"electrons_per_atom": 1.4, "centre_eV": -7.86, "lower_mark_eV": -9.9, "upper_mark_eV": -3.3}, "Sn 5p": {"electrons_per_atom": 2.7, "centre_eV": -3.31, "lower_mark_eV": -6.2, "upper_mark_eV": -1.0}, "Si 3p": {"electrons_per_atom": 2.6, "centre_eV": -4.36, "lower_mark_eV": -5.6, "upper_mark_eV": -1.6}}, "states_at_the_fermi_level_per_eV_per_atom": 0.53, "mean_states_per_eV_per_atom_in_ranges_from_the_fermi_level": {"−1.5 to 0 eV": 1.21, "−0.3 to 0 eV": 0.46, "0 to 0.3 eV": 0.4, "0 to 1.5 eV": 0.36}, "shares_at_the_fermi_level_percent": {"Rh 4d": 77, "Sn 5p": 10, "Sr 4d": 4, "Si 3p": 2, "Sn 5s": 2, "the rest": 5}, "states_at_the_fermi_level_per_eV_per_atom_of_its_element": {"Sr 4d": 0.24, "Rh 4d": 0.75, "Sn 5s": 0.031, "Sn 5p": 0.19, "Si 3p": 0.12}}, "structure": {"cell": {"a": 7.486, "c": 3.955}, "sites": [["Sr", "1a", 0, 0, 0], ["Rh", "3j", 0.5208, 0.4792, 0], ["Rh", "3k", 0.2118, 0.7882, 0.5], ["Sn", "3k", 0.8037, 0.1963, 0.5], ["Si", "1c", "1/3", "2/3", 0]], "relaxed_in": "r²SCAN", "starting_structure": "a guess, made by putting other elements into another crystal's structure, and relaxing or resizing it with learned potentials"}, "ground_state": {"method": "r²SCAN", "program": "our DFT code", "energy_above_hull_meV_per_atom": 0, "magnetic_order": "none"}, "notes_on_the_results": {"notes": ["Within 1.5 eV of the Fermi level the density of states, per eV and atom and averaged over about 0.1 eV, is highest (2.12) at −1.15 eV. It stays above half of that from −1.68 to −0.73 eV, which reaches beyond those 1.5 eV. Within 1.5 eV of the Fermi level it is lowest (0.27) at +0.40 eV."]}, "run_times": {"this_property": ["Our DFT code, r²SCAN single point with density of states, 2 runs (11 atoms, 324 k-points, 1,700-point k-mesh for the density of states): 30 to 33 s each on 16 vCPUs (AMD EPYC).", "Of these, the runs added for the analysis of the shells (methods run: r²SCAN) used 8.0 vCPU-minutes.", "Of these, the runs added for the analysis of the Fermi level (methods run: r²SCAN) used 8.8 vCPU-minutes.", "A calculation may also rest on runs that weren't added for it."]}}